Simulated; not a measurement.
{"material": "amorphous Si₄₃La₃₇Ta₂₀ oxynitride with 39% N", "family": "silicate, aluminate and oxynitride glasses", "design": {"Al": 0, "Mg": 0, "Sr": 0, "La": 37, "Y": 0, "Sc": 0, "Ta": 20, "Ti": 0, "nitrogen": 39}, "nominal_atomic_percent": {"Si": 16.52, "La": 14.22, "Ta": 7.68, "O": 37.56, "N": 24.01}, "method": "One small cell of this glass, which a learned potential quenched from the melt. r²SCAN in the DFT code relaxed the atoms without spin, in a cell whose volume the potential had set, and HSE06 was run on the result. A gap lies between a cell's highest filled and lowest empty levels at Γ, so tail and defect states count. The formation energy is from the elements' crystals and O₂ and N₂ molecules, with no correction. The quench is many orders of magnitude faster than any real melt's, and the glass has no hydrogen or pores, so a deposited film may be denser or lighter. This composition may crystallise, unmix or lose nitrogen when it is really melted.", "check_against_measurements": "None of these values has been checked against measurements.", "atoms_in_the_cell": {"La": 11, "N": 19, "O": 29, "Si": 13, "Ta": 6}, "shows_crystalline_order": false, "formation_energy_ev_per_atom": -2.46, "r2scan_gap_ev": 3.008, "hse06_gap_ev": 3.885, "relaxation": {"converged": true, "steps": 11, "energy_change_ev": -0.297, "largest_force_left_ev_per_angstrom": 0.044}, "structure_from_the_learned_potential": {"cubic_cell_side_angstrom": 10.38, "positions_angstrom": {"La": [[7.275, 9.123, 6.865], [0.862, 7.475, 6.14], [7.738, 3.074, 6.53], [8.326, 6.275, 3.39], [4.483, 2.737, 9.118], [4.069, 9.715, 1.133], [3.12, 4.305, 5.863], [10.322, 8.937, 10.049], [0.69, 2.068, 1.008], [2.91, 6.093, 9.716], [1.191, 0.826, 7.306]], "N": [[4.865, 3.269, 3.42], [6.966, 3.216, 9.376], [0.22, 5.366, 2.332], [8.521, 5.317, 0.513], [5.208, 10.362, 5.089], [4.559, 6.131, 5.396], [3.269, 5.743, 2.8], [0.583, 4.16, 10.06], [3.946, 0.458, 7.688], [5.86, 6.228, 2.859], [2.755, 10.359, 3.555], [7.168, 1.758, 4.232], [7.918, 9.451, 4.45], [1.912, 3.319, 3.258], [5.171, 7.877, 7.517], [8.263, 7.856, 1.519], [8.083, 7.406, 8.702], [6.727, 3.641, 1.814], [2.86, 8.863, 5.92]], "O": [[10.044, 2.64, 7.195], [7.487, 4.274, 4.403], [4.235, 8.239, 3.574], [7.776, 0.708, 8.038], [5.679, 0.872, 10.175], [3.756, 4.211, 0.435], [1.525, 5.629, 7.603], [6.761, 5.637, 7.037], [6.158, 8.609, 0.388], [3.243, 1.565, 1.396], [6.319, 10.043, 2.476], [9.179, 5.004, 7.602], [2.201, 3.086, 7.873], [8.258, 10.306, 0.571], [3.261, 1.854, 5.39], [0.624, 6.756, 0.032], [8.74, 7.129, 6.084], [1.406, 5.56, 4.758], [1.486, 8.751, 8.084], [1.209, 9.704, 1.517], [9.937, 9.883, 6.119], [4.312, 5.21, 7.874], [8.772, 2.46, 0.553], [0.597, 0.768, 9.507], [5.402, 2.47, 6.748], [3.418, 8.41, 9.73], [0.307, 8.655, 3.919], [5.723, 5.804, 0.169], [10.36, 0.57, 3.593]], "Si": [[4.529, 1.183, 6.232], [10.279, 5.421, 0.682], [3.753, 9.417, 4.614], [4.465, 6.597, 3.783], [6.687, 0.183, 4.045], [7.752, 3.777, 0.455], [5.197, 6.269, 6.948], [1.66, 5.061, 3.185], [7.309, 9.241, 1.395], [6.646, 3.162, 3.48], [9.54, 9.826, 4.545], [8.234, 6.302, 7.413], [1.186, 9.864, 3.112]], "Ta": [[3.303, 2.102, 3.256], [0.527, 4.091, 8.167], [3.567, 8.953, 7.781], [7.286, 6.882, 0.038], [4.989, 4.797, 1.867], [7.43, 1.342, 9.759]]}}, "structure_relaxed_by_dft": {"cubic_cell_side_angstrom": 10.38, "positions_angstrom": {"La": [[7.22, 9.091, 6.947], [0.863, 7.446, 6.14], [7.728, 3.059, 6.495], [8.31, 6.237, 3.41], [4.505, 2.781, 9.12], [4.14, 9.722, 1.173], [3.142, 4.268, 5.804], [0.01, 8.975, 10.06], [0.767, 2.138, 0.948], [2.892, 6.132, 9.631], [1.223, 0.833, 7.184]], "N": [[4.848, 3.281, 3.421], [7.004, 3.218, 9.37], [0.259, 5.234, 2.257], [8.546, 5.329, 0.46], [5.166, 0.005, 5.023], [4.578, 6.113, 5.396], [3.299, 5.699, 2.829], [0.58, 4.184, 9.962], [4.005, 0.435, 7.684], [5.879, 6.252, 2.846], [2.715, 10.315, 3.523], [7.194, 1.772, 4.204], [7.877, 9.487, 4.604], [1.962, 3.285, 3.249], [5.098, 7.829, 7.567], [8.305, 7.86, 1.508], [8.139, 7.408, 8.681], [6.712, 3.686, 1.81], [2.837, 8.878, 5.943]], "O": [[10.05, 2.613, 7.105], [7.419, 4.293, 4.419], [4.234, 8.228, 3.582], [7.716, 0.775, 7.972], [5.712, 0.914, 10.158], [3.724, 4.28, 0.391], [1.543, 5.591, 7.535], [6.75, 5.624, 7.088], [6.205, 8.623, 0.345], [3.27, 1.551, 1.382], [6.405, 10.039, 2.473], [9.192, 4.979, 7.593], [2.219, 3.034, 7.868], [8.287, 10.318, 0.527], [3.212, 1.8, 5.413], [0.654, 6.77, 0.031], [8.693, 7.046, 6.033], [1.373, 5.53, 4.715], [1.533, 8.638, 8.121], [0.885, 10.011, 1.631], [9.895, 9.693, 6.307], [4.309, 5.135, 7.841], [8.771, 2.472, 0.597], [0.673, 0.795, 9.437], [5.376, 2.48, 6.693], [3.381, 8.495, 9.834], [0.231, 8.679, 3.963], [5.752, 5.834, 0.13], [10.367, 0.642, 3.983]], "Si": [[4.527, 1.176, 6.212], [10.3, 5.423, 0.628], [3.706, 9.399, 4.607], [4.488, 6.593, 3.784], [6.694, 0.199, 4.056], [7.762, 3.789, 0.459], [5.187, 6.232, 6.956], [1.676, 5.036, 3.163], [7.358, 9.249, 1.352], [6.617, 3.166, 3.477], [9.509, 9.793, 4.734], [8.237, 6.27, 7.401], [1.075, 9.971, 3.225]], "Ta": [[3.329, 2.07, 3.265], [0.554, 4.052, 8.084], [3.538, 8.96, 7.823], [7.318, 6.895, 0.021], [5.008, 4.844, 1.824], [7.457, 1.356, 9.734]]}}, "run_times": ["a learned potential's quench at 7 K/ps in LAMMPS, 4 melts to a run, 4 runs (400 to 401 atoms): 3,192 to 3,405 s each on 4 vCPUs (AMD EPYC).", "a learned potential's quench of 6 small cells in LAMMPS (78 atoms): 214 s on 4 vCPUs (AMD EPYC).", "r²SCAN relaxation, 6 runs (78 to 81 atoms): 41 to 105 s each on 16 vCPUs (AMD EPYC).", "r²SCAN single point, 6 runs (78 to 81 atoms): 7 to 11 s each on 16 vCPUs (AMD EPYC, Intel Xeon).", "HSE06 single point, 6 runs (78 to 81 atoms): 17 to 25 s each on 16 vCPUs (AMD EPYC, Intel Xeon)."]}